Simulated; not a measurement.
{"material": "P6₃/mmc Mo₂GaC(0001) on F-43m BAs(110)", "family": "metals on semiconductors and insulators", "design": {"substrate": "BAs", "film": "Mo2GaC", "fit": 1}, "method": "One abrupt interface between two stoichiometric slabs in vacuum, at 0 K, with the film strained to the substrate. Indices are on the axes of each space group's standard setting. Each crystal was relaxed beforehand in r²SCAN+rVV10 in VASP. The learned potential PET-MAD ranked its faces and endings, and with D3 chose the arrangement, and but for magnetic metals and some other magnets set the film's thinning and inner displacements and each slab's far face, which DFT holds as they are. r²SCAN+rVV10 in our DFT code (PAW, 480 eV, dipole correction) relaxed up to 6 Å on each side of the interface, and the same atoms of each slab alone, for up to three pairs of endings. The values are those of the pair with the highest work of separation less the cost of its two cuts, which is the potential's less what the bare slabs gain in DFT. Band edges are those of the unstrained bulk crystals in HSE06, plus any spin–orbit shift from r²SCAN in VASP, lined up by the atoms' potentials in each slab's middle, and followed to the interface along any field there.", "check_against_measurements": {"summary": "The barriers were compared with published measurements on 249 pairs, whatever face was measured and with a pair's two barriers related by its measured gap, and were 0.45 eV off for electrons and 0.53 for holes (root mean square), with the largest misses on wide gaps. Their differences between two substrates under one metal beat predicting none, though for electrons only narrowly without the gaps of over 5 eV, but those between two metals on one substrate didn't: they were 0.44 eV off against 0.38, though 70% of those measured at 0.2 eV or more had the right sign. The works were compared with those of 62 pairs, mostly from liquid drops on ceramics or glass and then raised by 28% (the median by which the solid metals' calculated surface energies exceed their liquids' measured surface tensions), and were 0.76 J/m² too high on average, most of all on nitrides, SiC and diamond, and their differences were worse than predicting none (1.04 against 0.54 J/m²). The dipole is unchecked. Where two metals' barriers were calculated to differ by 0.65 eV or more, the measured difference was typically a third of that, so a ranking of metals is the calculation's, and may not hold in real contacts. The 25 electron barriers that were calculated at 0.6 eV or less, with 1.5 eV or more for holes, were 0.5 eV too low on average. About a fifth of the library was added after this comparison: most of its magnets, ordered alloys and semimetals, every crystal of over 24 atoms, and those with Pr, Nd or a noble gas. Eleven electron barriers with those metals, seven of them Cr's, were then 0.77 eV off, or 0.43 without Cr on BN, which was 2.2 eV too low. Three more were stopped unfinished.", "properties": {"electron barrier": {"bar": "missed, with an error in a change of substrate of 0.63 eV, against a bar of 0.40 and 1.31 for predicting no change", "least_change_taken_as_resolved": "0.65 eV"}, "hole barrier": {"bar": "missed, with an error in a change of substrate of 0.80 eV, against a bar of 0.40 and 1.71 for predicting no change", "least_change_taken_as_resolved": "0.8 eV"}}, "failed": {"a barrier's change between two metals on one substrate": "an error of 0.44 eV, against a bar of 0.40 and 0.38 for predicting no change", "work of separation": "an error in a change of 1.04 J/m², against a bar of 0.45 and 0.54 for predicting no change"}}, "known_limit": "Against measurements of liquid metals on crystals with a gap, this method's works of separation did worse than predicting no change. They are those of ideal, clean faces, and can be many times the measured ones, above all on diamond, SiC and nitrides. Our DFT code often warns that a k-mesh, which is shifted off Γ, lacks the crystal's symmetry. For 107 bulk crystals with that warning, the HSE06 gaps were within 0.1 eV of VASP's. Its effect on the slabs is untested.", "warnings": ["Nothing tests how far the two crystals would react in time, or whether this interface could be grown. Other faces, endings or oxygen contents can give very different values."], "caution": "Some of these results are doubtful; see the notes after them.", "substrate": {"formula": "BAs", "space_group": "F-43m", "lattice_lengths_A": [4.78, 4.78, 4.78], "face": "(110)", "cells_in_the_ending": 1, "outer_planes_before_relaxing": "BAs, BAs at 1.7 Å", "on_the_relaxed_bare_face": "each element's outermost atom lies at a depth of 0.0 Å for As and 0.5 Å for B", "hse06_gap_eV": 1.75, "r2scan_rvv10_gap_without_spin_orbit_coupling_eV": 1.34, "spin_orbit_coupling_included": true, "bare_ionisation_energy_eV": 5.45, "bare_electron_affinity_eV": 3.69}, "film": {"formula": "Mo2GaC", "space_group": "P6_3/mmc", "lattice_lengths_A": [3.046, 3.046, 13.104], "face": "(0001)", "cells_in_the_ending": 1, "outer_planes_before_relaxing": "Mo, C at 1.2 Å, Mo at 2.3 Å", "on_the_relaxed_bare_face": "each element's outermost atom lies at a depth of 0.0 Å for Mo, 1.1 Å for C and 4.4 Å for Ga", "note": "The lattice lengths are the unstrained crystal's, and the bare levels the strained film's.", "bare_work_function_eV": 4.74}, "fit": "12 cells of Mo₂GaC(0001) on 6 of BAs(110), with [1-210] along [001], in 97.0 Å² and 264 atoms; the film is strained by +4.6% and −3.9% in the plane and −0.3% along its normal", "values": {"electron_barrier_eV": 1.31, "hole_barrier_eV": 0.45, "work_of_separation_J_per_m2": 3.45, "shortest_distance_across_A": 2.22, "interface_dipole_eV": -0.26}, "standard_errors": {}, "definitions": {"electron_barrier_eV": "The substrate's conduction edge less the Fermi level.", "hole_barrier_eV": "The Fermi level less the substrate's valence edge.", "work_of_separation_J_per_m2": "The energy to part the interface into two relaxed slabs, with the film still strained.", "shortest_distance_across_A": "The shortest distance between an atom of the substrate and one of the film.", "interface_dipole_eV": "How far joining raises the film's levels against the substrate's, from where a common vacuum level puts them."}, "search": ["the learned potential PET-MAD, with D3's dispersion, relaxed 32 placings of 2 pairs of endings, and has a work of separation of 3.99 J/m² for this one", "BAs ends, before relaxing and in one cell of its face, in BAs, BAs at 1.7 Å", "Mo₂GaC ends, before relaxing and in one cell of its face, in Mo, C at 1.2 Å, Mo at 2.3 Å"], "other_endings": [], "bonding": "shortest distance across 2.22 Å (Mo–B, the film's atom first); contacts within 1.17 times their covalent radii and 0.7 Å of both atoms' shortest: Mo–B 14.4 per nm² at 2.22–2.75 Å, Mo–As 13.4 per nm² at 2.42–2.80 Å", "structure": {"cell_A": [[0.0, 9.561, 0.0], [-10.141, 0.0, 0.0], [0.0, 0.0, 50.4]], "symbols": "B As B As B As B As B As B As B As B As B As B As B As B As B As B As B As B As B As B As B As B As B As B As B As B As B As B As B As B As B As B As B As B As B As B As B As B As B As B As B As B As B As B As B As B As B As B As B As B As B As B As B As B As B As B As B As B As B As B As B As B As B As B As B As B As B As B As B As B As B As B As B As B As B As B As B As B As B As B As B As B As B As B As B As B As Ga Mo C Mo Ga Mo C Mo Ga Mo C Mo Ga Mo C Mo Ga Mo C Mo Ga Mo C Mo Ga Mo C Mo Ga Mo C Mo Ga Mo C Mo Ga Mo C Mo Ga Mo C Mo Ga Mo C Mo Ga Mo C Mo Ga Mo C Mo Ga Mo C Mo Ga Mo C Mo Ga Mo C Mo Ga Mo C Mo Ga Mo C Mo Ga Mo C Mo Ga Mo C Mo Ga Mo C Mo Ga Mo C Mo Ga Mo C Mo", "substrate_atoms": 168, "positions_from_the_learned_potential_A": [[-5.07, 2.12, 8.19], [-6.76, 1.12, 7.66], [-6.76, 4.78, 9.49], [-5.07, 3.61, 9.5], [-5.07, 2.38, 11.2], [-6.76, 1.19, 11.19], [-6.76, 0.0, 12.88], [-5.07, 3.59, 12.88], [-5.07, 2.39, 14.57], [-6.76, 1.2, 14.57], [-6.76, 0.0, 16.26], [-5.07, 3.59, 16.26], [-5.07, 2.39, 17.95], [-6.76, 1.2, 17.95], [-6.76, 4.78, 19.64], [-5.07, 3.59, 19.64], [-5.07, 2.39, 21.33], [-6.76, 1.2, 21.33], [-6.76, 0.0, 23.02], [-5.07, 3.59, 23.02], [-5.07, 2.39, 24.71], [-6.76, 1.2, 24.71], [-6.75, 9.56, 26.37], [-5.06, 3.58, 26.4], [-4.97, 2.33, 28.03], [-6.68, 1.21, 28.05], [-6.78, 0.01, 29.64], [-4.72, 3.23, 29.86], [-5.07, 6.9, 8.19], [-6.76, 5.9, 7.66], [-6.76, 9.56, 9.49], [-5.07, 8.39, 9.5], [-5.07, 7.16, 11.2], [-6.76, 5.97, 11.19], [-6.76, 4.78, 12.88], [-5.07, 8.37, 12.88], [-5.07, 7.17, 14.57], [-6.76, 5.98, 14.57], [-6.76, 4.78, 16.26], [-5.07, 8.37, 16.26], [-5.07, 7.17, 17.95], [-6.76, 5.98, 17.95], [-6.76, 9.56, 19.64], [-5.07, 8.37, 19.64], [-5.07, 7.17, 21.33], [-6.76, 5.98, 21.33], [-6.76, 4.78, 23.02], [-5.07, 8.37, 23.02], [-5.07, 7.17, 24.71], [-6.76, 5.98, 24.71], [-6.78, 4.76, 26.41], [-5.08, 8.36, 26.4], [-5.17, 7.11, 28.04], [-6.85, 5.91, 28.13], [-7.07, 5.11, 30.06], [-5.42, 8.03, 29.86], [-1.69, 2.12, 8.19], [-3.38, 1.12, 7.66], [-3.38, 4.78, 9.49], [-1.69, 3.61, 9.5], [-1.69, 2.38, 11.2], [-3.38, 1.19, 11.19], [-3.38, 0.0, 12.88], [-1.69, 3.59, 12.88], [-1.69, 2.39, 14.57], [-3.38, 1.2, 14.57], [-3.38, 0.0, 16.26], [-1.69, 3.59, 16.26], [-1.69, 2.39, 17.95], [-3.38, 1.2, 17.95], [-3.38, 4.78, 19.64], [-1.69, 3.59, 19.64], [-1.69, 2.39, 21.33], [-3.38, 1.2, 21.33], [-3.38, 0.0, 23.02], [-1.69, 3.59, 23.02], [-1.69, 2.39, 24.71], [-3.38, 1.2, 24.71], [-3.37, 9.53, 26.41], [-1.69, 3.59, 26.36], [-1.62, 2.36, 28.0], [-3.29, 1.12, 28.13], [-3.04, 0.33, 30.07], [-1.69, 3.68, 29.52], [-1.69, 6.9, 8.19], [-3.38, 5.9, 7.66], [-3.38, 9.56, 9.49], [-1.69, 8.39, 9.5], [-1.69, 7.16, 11.2], [-3.38, 5.97, 11.19], [-3.38, 4.78, 12.88], [-1.69, 8.37, 12.88], [-1.69, 7.17, 14.57], [-3.38, 5.98, 14.57], [-3.38, 4.78, 16.26], [-1.69, 8.37, 16.26], [-1.69, 7.17, 17.95], [-3.38, 5.98, 17.95], [-3.38, 9.56, 19.64], [-1.69, 8.37, 19.64], [-1.69, 7.17, 21.33], [-3.38, 5.98, 21.33], [-3.38, 4.78, 23.02], [-1.69, 8.37, 23.02], [-1.69, 7.17, 24.71], [-3.38, 5.98, 24.71], [-3.39, 4.78, 26.37], [-1.68, 8.38, 26.38], [-1.77, 7.19, 28.03], [-3.46, 5.99, 28.04], [-3.37, 4.78, 29.63], [-1.93, 8.11, 29.86], [-8.45, 2.12, 8.19], [-0.0, 1.12, 7.66], [-0.0, 4.78, 9.49], [-8.45, 3.61, 9.5], [-8.45, 2.38, 11.2], [-10.14, 1.19, 11.19], [0.0, 0.0, 12.88], [-8.45, 3.59, 12.88], [-8.45, 2.39, 14.57], [0.0, 1.2, 14.57], [0.0, 0.0, 16.26], [-8.45, 3.59, 16.26], [-8.45, 2.39, 17.95], [0.0, 1.2, 17.95], [0.0, 4.78, 19.64], [-8.45, 3.59, 19.64], [-8.45, 2.39, 21.33], [0.0, 1.2, 21.33], [0.0, 0.0, 23.02], [-8.45, 3.59, 23.02], [-8.45, 2.39, 24.71], [0.0, 1.2, 24.71], [-10.12, 0.01, 26.42], [-8.46, 3.61, 26.38], [-8.37, 2.42, 28.03], [-10.07, 1.22, 28.14], [-9.84, 0.38, 30.04], [-8.21, 3.36, 29.86], [-8.45, 6.9, 8.19], [-0.0, 5.9, 7.66], [-0.0, 9.56, 9.49], [-8.45, 8.39, 9.5], [-8.45, 7.16, 11.2], [-10.14, 5.97, 11.19], [0.0, 4.78, 12.88], [-8.45, 8.37, 12.88], [-8.45, 7.17, 14.57], [0.0, 5.98, 14.57], [0.0, 4.78, 16.26], [-8.45, 8.37, 16.26], [-8.45, 7.17, 17.95], [0.0, 5.98, 17.95], [0.0, 9.56, 19.64], [-8.45, 8.37, 19.64], [-8.45, 7.17, 21.33], [0.0, 5.98, 21.33], [0.0, 4.78, 23.02], [-8.45, 8.37, 23.02], [-8.45, 7.17, 24.71], [0.0, 5.98, 24.71], [-0.02, 4.79, 26.42], [-8.45, 8.37, 26.36], [-8.52, 7.14, 28.0], [-0.07, 6.0, 28.14], [-0.28, 5.12, 30.04], [-8.46, 8.46, 29.51], [-8.01, 6.62, 42.74], [-6.33, 6.61, 40.65], [-7.15, 8.21, 39.49], [-7.97, 6.61, 38.32], [-6.23, 6.61, 36.23], [-7.97, 6.59, 34.11], [-7.13, 8.19, 32.95], [-6.37, 6.52, 31.75], [-2.94, 6.62, 42.74], [-1.26, 6.61, 40.65], [-2.08, 8.21, 39.49], [-2.9, 6.61, 38.32], [-1.16, 6.61, 36.23], [-2.92, 6.66, 34.07], [-2.05, 8.25, 32.95], [-1.23, 6.61, 31.77], [-5.48, 5.02, 42.74], [-3.79, 5.02, 40.65], [-4.62, 6.61, 39.49], [-5.43, 5.02, 38.32], [-3.69, 5.01, 36.23], [-5.44, 5.01, 34.12], [-4.62, 6.6, 32.87], [-3.79, 4.96, 31.81], [-8.01, 3.43, 42.74], [-6.33, 3.42, 40.65], [-7.15, 5.02, 39.49], [-7.97, 3.42, 38.32], [-6.23, 3.42, 36.23], [-7.95, 3.41, 34.16], [-7.18, 4.98, 33.01], [-6.37, 3.53, 31.7], [-0.41, 5.02, 42.74], [-8.86, 5.02, 40.65], [-9.69, 6.61, 39.49], [-0.36, 5.02, 38.32], [-8.76, 5.01, 36.23], [-0.35, 5.04, 34.15], [-9.69, 6.62, 32.93], [-8.9, 4.99, 31.71], [-2.94, 3.43, 42.74], [-1.26, 3.42, 40.65], [-2.08, 5.02, 39.49], [-2.9, 3.42, 38.32], [-1.16, 3.42, 36.23], [-2.9, 3.39, 34.13], [-2.08, 5.04, 32.97], [-1.24, 3.47, 31.89], [-5.48, 1.83, 42.74], [-3.79, 1.83, 40.65], [-4.62, 3.42, 39.49], [-5.43, 1.83, 38.32], [-3.69, 1.83, 36.23], [-5.43, 1.85, 34.09], [-4.62, 3.41, 32.95], [-3.74, 1.76, 31.74], [-8.01, 0.24, 42.74], [-6.33, 0.24, 40.65], [-7.15, 1.83, 39.49], [-7.97, 0.24, 38.32], [-6.23, 0.23, 36.23], [-7.95, 0.27, 34.13], [-7.15, 1.85, 32.88], [-6.35, 0.2, 31.82], [-0.41, 1.83, 42.74], [-8.86, 1.83, 40.65], [-9.69, 3.42, 39.49], [-0.36, 1.83, 38.32], [-8.76, 1.83, 36.23], [-0.36, 1.84, 34.12], [-9.64, 3.44, 32.97], [-8.88, 1.8, 31.77], [-2.94, 0.24, 42.74], [-1.26, 0.24, 40.65], [-2.08, 1.83, 39.49], [-2.9, 0.24, 38.32], [-1.16, 0.23, 36.23], [-2.9, 0.22, 34.15], [-2.07, 1.8, 32.92], [-1.24, 0.21, 31.69], [-5.48, 8.21, 42.74], [-3.79, 8.2, 40.65], [-4.62, 0.24, 39.49], [-5.43, 8.2, 38.32], [-3.69, 8.2, 36.23], [-5.4, 8.18, 34.12], [-4.61, 0.25, 32.94], [-3.78, 8.28, 31.72], [-0.41, 8.21, 42.74], [-8.86, 8.2, 40.65], [-9.69, 0.24, 39.49], [-0.36, 8.2, 38.32], [-8.76, 8.2, 36.23], [-0.38, 8.2, 34.16], [-9.7, 0.25, 33.03], [-8.88, 8.28, 31.89]], "relaxed_positions_A": [[-5.07, 2.12, 8.19], [-6.76, 1.12, 7.66], [-6.76, 4.78, 9.49], [-5.07, 3.61, 9.5], [-5.07, 2.38, 11.2], [-6.76, 1.19, 11.19], [-6.76, 0.0, 12.88], [-5.07, 3.59, 12.88], [-5.07, 2.39, 14.57], [-6.76, 1.2, 14.57], [-6.76, 0.0, 16.26], [-5.07, 3.59, 16.26], [-5.07, 2.39, 17.95], [-6.76, 1.2, 17.95], [-6.76, 4.78, 19.64], [-5.07, 3.59, 19.64], [-5.07, 2.39, 21.33], [-6.76, 1.2, 21.33], [-6.76, 0.0, 23.02], [-5.07, 3.59, 23.02], [-5.07, 2.39, 24.71], [-6.76, 1.2, 24.71], [-6.76, 9.56, 26.38], [-5.05, 3.58, 26.4], [-4.98, 2.31, 28.01], [-6.69, 1.21, 28.05], [-6.75, 0.05, 29.7], [-4.71, 3.29, 29.79], [-5.07, 6.9, 8.19], [-6.76, 5.9, 7.66], [-6.76, 9.56, 9.49], [-5.07, 8.39, 9.5], [-5.07, 7.16, 11.2], [-6.76, 5.97, 11.19], [-6.76, 4.78, 12.88], [-5.07, 8.37, 12.88], [-5.07, 7.17, 14.57], [-6.76, 5.98, 14.57], [-6.76, 4.78, 16.26], [-5.07, 8.37, 16.26], [-5.07, 7.17, 17.95], [-6.76, 5.98, 17.95], [-6.76, 9.56, 19.64], [-5.07, 8.37, 19.64], [-5.07, 7.17, 21.33], [-6.76, 5.98, 21.33], [-6.76, 4.78, 23.02], [-5.07, 8.37, 23.02], [-5.07, 7.17, 24.71], [-6.76, 5.98, 24.71], [-6.75, 4.77, 26.42], [-5.09, 8.37, 26.39], [-5.13, 7.15, 28.04], [-6.82, 5.93, 28.15], [-6.98, 5.21, 30.12], [-5.36, 8.07, 29.87], [-1.69, 2.12, 8.19], [-3.38, 1.12, 7.66], [-3.38, 4.78, 9.49], [-1.69, 3.61, 9.5], [-1.69, 2.38, 11.2], [-3.38, 1.19, 11.19], [-3.38, 0.0, 12.88], [-1.69, 3.59, 12.88], [-1.69, 2.39, 14.57], [-3.38, 1.2, 14.57], [-3.38, 0.0, 16.26], [-1.69, 3.59, 16.26], [-1.69, 2.39, 17.95], [-3.38, 1.2, 17.95], [-3.38, 4.78, 19.64], [-1.69, 3.59, 19.64], [-1.69, 2.39, 21.33], [-3.38, 1.2, 21.33], [-3.38, 0.0, 23.02], [-1.69, 3.59, 23.02], [-1.69, 2.39, 24.71], [-3.38, 1.2, 24.71], [-3.37, 9.52, 26.39], [-1.69, 3.59, 26.38], [-1.66, 2.35, 28.01], [-3.3, 1.09, 28.11], [-3.0, 0.34, 30.09], [-1.92, 3.53, 29.64], [-1.69, 6.9, 8.19], [-3.38, 5.9, 7.66], [-3.38, 9.56, 9.49], [-1.69, 8.39, 9.5], [-1.69, 7.16, 11.2], [-3.38, 5.97, 11.19], [-3.38, 4.78, 12.88], [-1.69, 8.37, 12.88], [-1.69, 7.17, 14.57], [-3.38, 5.98, 14.57], [-3.38, 4.78, 16.26], [-1.69, 8.37, 16.26], [-1.69, 7.17, 17.95], [-3.38, 5.98, 17.95], [-3.38, 9.56, 19.64], [-1.69, 8.37, 19.64], [-1.69, 7.17, 21.33], [-3.38, 5.98, 21.33], [-3.38, 4.78, 23.02], [-1.69, 8.37, 23.02], [-1.69, 7.17, 24.71], [-3.38, 5.98, 24.71], [-3.38, 4.79, 26.38], [-1.67, 8.38, 26.39], [-1.74, 7.19, 28.04], [-3.44, 6.01, 28.04], [-3.42, 4.86, 29.66], [-1.8, 8.11, 29.89], [-8.45, 2.12, 8.19], [-0.0, 1.12, 7.66], [-0.0, 4.78, 9.49], [-8.45, 3.61, 9.5], [-8.45, 2.38, 11.2], [-10.14, 1.19, 11.19], [0.0, 0.0, 12.88], [-8.45, 3.59, 12.88], [-8.45, 2.39, 14.57], [0.0, 1.2, 14.57], [0.0, 0.0, 16.26], [-8.45, 3.59, 16.26], [-8.45, 2.39, 17.95], [0.0, 1.2, 17.95], [0.0, 4.78, 19.64], [-8.45, 3.59, 19.64], [-8.45, 2.39, 21.33], [0.0, 1.2, 21.33], [0.0, 0.0, 23.02], [-8.45, 3.59, 23.02], [-8.45, 2.39, 24.71], [0.0, 1.2, 24.71], [-10.12, 0.02, 26.44], [-8.44, 3.62, 26.38], [-8.37, 2.45, 28.03], [-10.07, 1.26, 28.16], [-9.68, 0.48, 30.06], [-8.15, 3.39, 29.88], [-8.45, 6.9, 8.19], [-0.0, 5.9, 7.66], [-0.0, 9.56, 9.49], [-8.45, 8.39, 9.5], [-8.45, 7.16, 11.2], [-10.14, 5.97, 11.19], [0.0, 4.78, 12.88], [-8.45, 8.37, 12.88], [-8.45, 7.17, 14.57], [0.0, 5.98, 14.57], [0.0, 4.78, 16.26], [-8.45, 8.37, 16.26], [-8.45, 7.17, 17.95], [0.0, 5.98, 17.95], [0.0, 9.56, 19.64], [-8.45, 8.37, 19.64], [-8.45, 7.17, 21.33], [0.0, 5.98, 21.33], [0.0, 4.78, 23.02], [-8.45, 8.37, 23.02], [-8.45, 7.17, 24.71], [0.0, 5.98, 24.71], [-0.01, 4.78, 26.44], [-8.46, 8.35, 26.39], [-8.51, 7.13, 28.05], [-0.08, 5.95, 28.2], [-0.29, 5.28, 30.23], [-8.4, 8.47, 29.57], [-7.89, 6.68, 42.76], [-6.21, 6.68, 40.68], [-7.03, 8.28, 39.52], [-7.85, 6.68, 38.34], [-6.11, 6.68, 36.25], [-7.85, 6.65, 34.14], [-7.01, 8.25, 33.01], [-6.21, 6.6, 31.8], [-2.82, 6.68, 42.76], [-1.14, 6.68, 40.68], [-1.96, 8.28, 39.52], [-2.78, 6.68, 38.34], [-1.04, 6.68, 36.25], [-2.81, 6.72, 34.12], [-1.95, 8.31, 33.01], [-1.06, 6.66, 31.82], [-5.36, 5.09, 42.76], [-3.67, 5.09, 40.68], [-4.49, 6.68, 39.52], [-5.31, 5.09, 38.34], [-3.57, 5.08, 36.25], [-5.34, 5.05, 34.17], [-4.49, 6.64, 32.93], [-3.65, 5.07, 31.87], [-7.89, 3.5, 42.76], [-6.21, 3.49, 40.68], [-7.03, 5.09, 39.52], [-7.85, 3.49, 38.34], [-6.11, 3.49, 36.25], [-7.83, 3.47, 34.22], [-7.03, 5.04, 33.02], [-6.27, 3.56, 31.74], [-0.28, 5.09, 42.76], [-8.74, 5.09, 40.68], [-9.56, 6.68, 39.52], [-0.24, 5.09, 38.34], [-8.64, 5.08, 36.25], [-0.23, 5.1, 34.21], [-9.55, 6.68, 33.01], [-8.77, 5.05, 31.79], [-2.82, 3.5, 42.76], [-1.14, 3.49, 40.68], [-1.96, 5.09, 39.52], [-2.78, 3.49, 38.34], [-1.04, 3.49, 36.25], [-2.79, 3.48, 34.14], [-1.96, 5.13, 33.02], [-1.07, 3.63, 31.91], [-5.36, 1.9, 42.76], [-3.67, 1.9, 40.68], [-4.49, 3.49, 39.52], [-5.31, 1.9, 38.34], [-3.57, 1.9, 36.25], [-5.28, 1.94, 34.07], [-4.48, 3.51, 32.94], [-3.52, 1.82, 31.67], [-7.89, 0.31, 42.76], [-6.21, 0.31, 40.68], [-7.03, 1.9, 39.52], [-7.85, 0.31, 38.34], [-6.11, 0.3, 36.25], [-7.85, 0.34, 34.16], [-7.02, 1.91, 32.93], [-6.23, 0.26, 31.88], [-0.28, 1.9, 42.76], [-8.74, 1.9, 40.68], [-9.56, 3.49, 39.52], [-0.24, 1.9, 38.34], [-8.64, 1.9, 36.25], [-0.26, 1.9, 34.13], [-9.51, 3.47, 33.02], [-8.73, 1.86, 31.79], [-2.82, 0.31, 42.76], [-1.14, 0.31, 40.68], [-1.96, 1.9, 39.52], [-2.78, 0.31, 38.34], [-1.04, 0.3, 36.25], [-2.79, 0.32, 34.19], [-1.93, 1.89, 32.93], [-1.15, 0.24, 31.75], [-5.36, 8.28, 42.76], [-3.67, 8.27, 40.68], [-4.49, 0.31, 39.52], [-5.31, 8.27, 38.34], [-3.57, 8.27, 36.25], [-5.3, 8.26, 34.15], [-4.46, 0.34, 32.96], [-3.67, 8.34, 31.77], [-0.28, 8.28, 42.76], [-8.74, 8.27, 40.68], [-9.56, 0.31, 39.52], [-0.24, 8.27, 38.34], [-8.64, 8.27, 36.25], [-0.3, 8.3, 34.21], [-9.58, 0.29, 33.04], [-8.74, 8.29, 31.97]], "largest_force_eV_per_A": 0.072}, "notes_on_the_results": {"warnings": ["Alone, the slab of BAs has states deep in its gap, as a face that isn't fully reconstructed does. Its bare levels, the dipole and the work may therefore be far from a real surface's, and so may the line-up where the crystals hardly bond."]}, "run_times": ["structure search with the learned potential PET-MAD and D3 (264 atoms): 416 s on 16 vCPUs (Intel Xeon).", "r²SCAN+rVV10 potentials and edges of a bulk crystal in our DFT code (2 atoms): 4 s on 16 vCPUs (AMD EPYC).", "HSE06 band edges of a bulk crystal in our DFT code (2 atoms): 8 s on 16 vCPUs (Intel Xeon).", "r²SCAN+rVV10 relaxation of a slab in our DFT code, 3 runs (96 to 264 atoms): 199 to 2,592 s each on 16 vCPUs (AMD EPYC, Intel Xeon).", "r²SCAN+rVV10 single point of a slab in our DFT code (264 atoms): 360 s on 60 vCPUs (AMD EPYC).", "r²SCAN+rVV10 single point of a slab in our DFT code, 2 runs (96 to 168 atoms): 91 to 474 s each on 16 vCPUs (AMD EPYC, Intel Xeon)."]}